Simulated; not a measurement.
{"property": "binding of a point defect to a dislocation", "host": "Ru", "host_structure": "hcp", "dislocation": "prismatic ⟨a⟩ edge dislocation", "burgers_vector": "1/3⟨11-20⟩, 2.69 Å long", "line": "[0001]", "glide_plane": "{1-100}", "defect": "Ru vacancy", "series": ["Substitutes for Ru, and its vacancy, at the prismatic ⟨a⟩ edge dislocation in Ru, by defect", "Ru vacancy at the dislocations of Ru, by dislocation", "A vacancy at the prismatic ⟨a⟩ edge dislocation in hcp elements, by host"], "definition": "The defect's energy in the perfect crystal less that at its best place found at the core, each over the same cell without it, so that a positive value means attraction. The defect is defined by the atoms added and removed, and may take any shape.", "cell": "A periodic cell of 648 atoms, 8.5 Å long along the line, has two straight dislocations of opposite sign. Each lies 21 Å from the nearest other, and the cell was strained to cancel its mean normal stresses across the line, which leaves shear stresses of up to 0.3 GPa. Like dislocations repeat every 37 Å on a glide plane, which makes a split or spread core narrower than a lone one. One dislocation takes the defect.", "method": "Plane-wave PAW DFT in our DFT code, at 0 K, with no vibrations or spin–orbit coupling. Every run has a cutoff of 330 eV (the middle of its fade, and below the program's default for many elements), with our DFT code's larger frozen core for Ru, and Gaussian smearing of 0.25 eV. PBEsol relaxed the structures, at its own lattice. The values in r²SCAN and RPBE are single points on those, scaled to each one's own volume. Each supercell's energy follows our DFT code's search for lower electronic states, magnetic ones included. The reference is a perfect supercell of 256 atoms with the same length along the line. Forces are under 0.02 eV/Å, with the atoms over 11 Å across the line from the defect held, on a 1×1×2 k-mesh that is shifted by a quarter step. Half-shifted meshes of 2×2×7 and 3×3×7 in the two cells, run from the same moments with no new search, change PBEsol's binding by -0.02 eV, which is added to each method's value. They also decide between places within 0.08 eV.", "search": "At the core the learned potential PET-MAD made 47 relaxations, from unlike sites and from random leaps. DFT relaxed 4 structures: the lowest of those and some sites picked for their strain or bonding. The perfect crystal was searched likewise, with 1 in DFT.", "known_errors": "This kind of calculation narrowly missed its check against measurements. r²SCAN gave 9 of 13 bindings within a factor of 1.5 (median error 18%), while H in Al, N in Fe, O in Ta and Ag in Al were 36 to 70% too weak. Differences between like cases had 13 of 16 signs right, but a median error of 53%, where 50% was allowed. That covers only the hosts Al, Fe, Ni, Cu, Ag, Ta and W. In a test with embedded-atom potentials, this cell bound a vacancy 27% more strongly in Mg and 57% more strongly in Zr than a cell over twice as wide. In 5 DFT repeats, a line at least half as long again changed the binding by 0.015 eV (3%) on average. In 11 random cases, a search twice as wide and from another seed changed none by over 0.03 eV (3%). On nine bindings in Al, Cu, Mo and W, eight of them in smaller cells, r²SCAN in VASP differed by 0.012 eV (2%) on average, and by at most 0.035 eV (9%). On 27 in Al, Nb and Ta it differed by 0.029 eV (4%) on average, and most for Fe, whose moments differed too: by 0.12 eV (14%) in Ta, and by 0.23 eV in Nb, where our DFT code found no binding. In 58 tests of r²SCAN, PBEsol and RPBE on small cells, these settings gave forces within 0.5% of those at 600 eV with the default cores.", "binding_energy_eV": {"PBEsol": 2.09, "r²SCAN": 1.98, "RPBE": 1.85}, "agreement": "All find attraction. They span 0.24 eV, or 12% of their mean size.", "by_place": {"about": "PBEsol's binding at each unlike place that it relaxed, on the relaxations' mesh, plus the finer meshes' change of the best place's binding. So the other rows can be 0.1 eV off. A vacancy that hopped has no volume here.", "columns": ["x from the core's middle (Å)", "y", "the clean site's volume (% over the crystal's)", "nearest atoms", "binding (eV)"], "rows": [[0.4, -0.4, null, "9 Ru at 2.14–2.76 Å from the defect's middle", 2.09], [-2.0, -0.4, 0.1, "9 Ru at 2.14–2.71 Å from the defect's middle", 1.86], [0.7, 2.0, 11.1, "9 Ru at 2.27–2.91 Å from the defect's middle", 0.93], [16.1, 0.2, 0.0, "12 Ru at 2.60–2.68 Å from the defect's middle", -0.02, "between the dislocations"]]}, "structures_in_PBEsol": {"about": "Of the main states. Atoms are given in Å from the middle of the defect, with z along the line, and at the core y normal to {1-100}. The crystal's nearest neighbours are 2.66 Å apart.", "clean_core": {"atoms_unlike_the_crystal's_by_common_neighbour_analysis_in_4.25_ang_of_line": {"bcc": 1, "other": 9}}, "at_the_core": {"ang_from_the_core's_middle": 0.6, "side": "the extra half-plane's (compressed)", "nearest_atoms": "9 Ru at 2.14–2.76 Å from the defect's middle", "moment_added_to_the_cell_muB": 0.0, "atoms": ["Ru 0.19 2.13 0.00", "Ru -2.16 -0.03 0.00", "Ru 2.29 0.01 0.00", "Ru -1.15 -0.96 2.15", "Ru -1.15 -0.96 -2.15", "Ru 1.25 -0.91 2.14", "Ru 1.25 -0.91 -2.14", "Ru -1.19 -2.47 0.00", "Ru 1.31 -2.43 0.00", "Ru -1.59 1.57 2.12", "Ru -1.59 1.57 -2.13", "Ru 1.90 1.58 2.11", "Ru 1.90 1.58 -2.12", "Ru -3.02 2.38 0.00", "Ru 0.07 -3.28 2.12", "Ru 0.07 -3.28 -2.13"]}, "in_the_perfect_crystal": {"nearest_atoms": "12 Ru at 2.60–2.68 Å from the defect's middle", "ang_off_its_site": 0.0, "host_atoms_that_moved_over_0.3_bonds": 0, "moment_added_to_the_cell_muB": 0.0, "atoms": ["Ru -1.31 -0.76 -2.11", "Ru -1.31 -0.76 2.12", "Ru 0.00 1.52 -2.12", "Ru 1.32 -0.76 2.12", "Ru 0.01 1.52 2.12", "Ru 1.32 -0.76 -2.12", "Ru -1.33 2.31 0.00", "Ru 1.34 -2.31 0.00", "Ru 1.33 2.32 0.00", "Ru 2.67 0.00 0.00", "Ru -2.68 0.00 0.00", "Ru -1.34 -2.32 0.00", "Ru -2.68 1.55 -2.12", "Ru 0.00 -3.09 -2.12", "Ru -2.68 1.55 2.13", "Ru 0.00 -3.09 2.13", "Ru 2.69 1.55 -2.12", "Ru 2.69 1.55 2.13"]}}, "run_times": ["PBEsol relaxation of the host alone in the dipole's cell, with a search for lower electronic states, in our DFT code (648 atoms): 195 s on one H200.", "a search of a defect's sites and shapes, with the learned potential PET-MAD, 2 runs (256 to 648 atoms): 75 to 200 s each on 16 vCPUs (Intel Xeon).", "PBEsol relaxation of the defect in the dipole's cell, with a search for lower electronic states, in our DFT code, 4 runs (647 atoms): 155 to 162 s each on one H200.", "PBEsol single point of the host alone in the dipole's cell, on a finer mesh, in our DFT code (648 atoms): 81 s on one H200.", "PBEsol single point of the defect in the dipole's cell, on a finer mesh, in our DFT code (647 atoms): 78 s on one H200.", "r²SCAN single point of the defect in the dipole's cell, with a search for lower electronic states, in our DFT code (647 atoms): 271 s on one H200.", "r²SCAN single point of the host alone in the dipole's cell, with a search for lower electronic states, in our DFT code (648 atoms): 259 s on one H200.", "RPBE single point of the defect in the dipole's cell, with a search for lower electronic states, in our DFT code (647 atoms): 140 s on one H200.", "RPBE single point of the host alone in the dipole's cell, with a search for lower electronic states, in our DFT code (648 atoms): 136 s on one H200.", "PBEsol relaxation of the host alone in the perfect supercell, with a search for lower electronic states, in our DFT code (256 atoms): 602 s on 16 vCPUs (AMD EPYC).", "PBEsol relaxation of the defect in the perfect supercell, with a search for lower electronic states, in our DFT code (255 atoms): 764 s on 16 vCPUs (AMD EPYC).", "PBEsol single point of the host alone in the perfect supercell, on a finer mesh, in our DFT code (256 atoms): 25 s on one H200.", "PBEsol single point of the defect in the perfect supercell, on a finer mesh, in our DFT code (255 atoms): 26 s on one H100.", "r²SCAN single point of the defect in the perfect supercell, with a search for lower electronic states, in our DFT code (255 atoms): 1,163 s on 16 vCPUs (AMD EPYC).", "r²SCAN single point of the host alone in the perfect supercell, with a search for lower electronic states, in our DFT code (256 atoms): 907 s on 16 vCPUs (AMD EPYC).", "RPBE single point of the defect in the perfect supercell, with a search for lower electronic states, in our DFT code (255 atoms): 565 s on 16 vCPUs (AMD EPYC).", "RPBE single point of the host alone in the perfect supercell, with a search for lower electronic states, in our DFT code (256 atoms): 582 s on 16 vCPUs (AMD EPYC)."]}